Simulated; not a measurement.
{"formula": "Ti4Ag3", "space_group": "I4/mmm", "property": "Bader charges", "method": {"name": "r²SCAN, with Bader's analysis of the density", "program": "our DFT code", "known_error": "In our tests on over 100 crystals, our DFT code's and VASP's mean charges of an element differed by 0.01 e in the median, and by about 0.3 e at most, in perchlorates, where our DFT code's match a calculation with all the electrons."}, "notes": ["Sites are numbered by element in the order of the structure's list, and are given only where an element's atoms differ by 0.05 e or more.", "A Bader charge is not an oxidation state: in a salt it's usually smaller, and in an alloy it also counts how the atoms share the space.", "Our own script averages the atoms' charges, and gives any maximum of the density on a bond between two like atoms of a non-metal or metalloid to those atoms.", "Electrons between the atoms, as in an electride, count as an atom's unless the density has a maximum there."], "caution": "Some of these results are doubtful; see the notes after them.", "values": {"mean_charges_e": {"Ti": null, "Ag": -0.65}, "charges_of_unlike_sites_e": {"Ag1": -0.96, "Ag2": -0.49}, "mean_basin_volumes_Å3": {"Ti": 14.0, "Ag": 20.3}, "electrons_outside_the_atoms_per_formula_unit": null}, "structure": {"cell": {"a": 2.905, "c": 28.381}, "sites": [["Ti", "4e", 0, 0, 0.1399], ["Ti", "4e", 0, 0, 0.4265], ["Ag", "2a", 0, 0, 0], ["Ag", "4e", 0, 0, 0.2866]], "relaxed_in": "r²SCAN", "starting_structure": "a guess, made by putting other elements into another crystal's structure, and relaxing or resizing it with learned potentials"}, "ground_state": {"method": "r²SCAN", "program": "our DFT code", "energy_above_hull_meV_per_atom": 1, "magnetic_order": "none"}, "notes_on_the_results": {"notes": ["The density has maxima away from the nuclei, whose 0.62 electrons per formula unit belong to no atom.", "Some are so faint that a small change of the density could remove them. Ti has +0.64 e with them and about +0.49 without, so its charge is not settled.", "The basins leave out 2% of the cell, where the density is under 0.001 electrons per bohr³ or belongs to no atom."]}, "run_times": {"this_property": ["Our DFT code, r²SCAN single point with Bader charges (7 atoms, 784 k-points): 33 s on 4 vCPUs (AMD EPYC)."]}}